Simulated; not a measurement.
{"subject": "Segregation of Hg to the Σ7 (321)[-111] symmetric tilt boundary of Al (fcc)", "series": ["Guests at the Σ7 (321)[-111] symmetric tilt boundary of Al (fcc), in which the guest changes", "Hg at the grain boundaries of Al (fcc), in which the boundary changes", "Hg at the Σ7 (321)[-111] symmetric tilt boundary of fcc metals, in which the host changes"], "method": "Plane-wave PAW r²SCAN, at a cutoff of 390 eV, with no spin–orbit coupling, zero-point energy or entropy. The periodic cell has 208 sites and one guest for every 1.19 nm² of the boundary, 10.2 Å from its images. Its size is fixed, and its second boundary, whose atoms are held, is 14.3 Å away. The learned potential PET-MAD proposed forms at the boundary from 29 starts. r²SCAN relaxed 7 of those forms, mostly the likeliest to be lowest. The perfect crystal, in a cell of 256 sites, was searched likewise. The starts had the guest both on sites and in holes, and an atom that it replaces goes to the perfect crystal. A guest beside a vacancy wasn't tried, and a large one may lie lower there. Relaxations ran to 0.015 eV/Å, looser than the program's default, on 4 k-points with a Gaussian smearing of 0.25 eV. Each energy is a single point on 17 k-points, at a smearing of 0.15 eV, with a search for lower electronic states, extrapolated to no smearing. In those the program solves a few k-points and interpolates to the rest, which isn't its default, and the search's trials take a coarser mesh. The other cells' meshes are about as dense. The other methods are such single points on r²SCAN's lowest structures, scaled to their own volume of Al: PBEsol (330 eV, lengths × 1.0048) and RPBE (330 eV, lengths × 1.0177). Neighbours are an element's atoms up to 1.25 times as far as its nearest. A Bader charge is left out where the program warned that the basins are ill-defined. A segregation energy is a form's energy less that of the guest's lowest form in the perfect crystal, so a negative one means that the boundary binds it. Whether the guest would dissolve or precipitate isn't tested.", "known_errors": "In our tests on 14 cases in metals, twice the area moved the lowest segregation energy by 0.04 eV on average (6% of the mean size, and at most 0.20 eV), and the change in the work of separation by 0.05 eV on average (5% of the mean size, and at most 0.39 eV). Harder searches on other potentials found a form over 0.05 eV lower, in the bulk or at the boundary, in none of 40 random cases, and on the faces in 1 of 40.", "lab_check": "This sort missed its lab check, of segregation energies in metals. Differences between guests' enthalpies in one metal were off by 0.43 eV, or 139% of their measured size. The median of three of our higher-energy boundaries stood for a polycrystal. Ours is the lowest site's energy at 0 K, while a measurement is made hot, and averages over many sites.", "clean_boundary": {"method": "r²SCAN", "crystal": "fcc", "sigma": 7, "disorientation_deg": 38.21, "energy_J_m2": 0.642, "excess_volume_A": 0.44, "work_of_separation_J_m2": 1.57, "roomiest_hole_radius_A": 2.24, "roomiest_hole_radius_in_the_bulk_A": 2.0, "repeat_in_coincidence_cells": 1, "found_by": "A search of 1,942 trials on interatomic potentials, ranked by the learned PET-MAD, varied the grains' slide, the boundary's number of atoms and its repeat, at the crystal's composition. r²SCAN relaxed the lowest candidates, and this is the lowest of those that ended soundly, or the simplest that ties with it."}, "in_the_perfect_crystal": [{"form": "in place of Al", "r²SCAN": {"site_without_the_guest": {"neighbours": "12 Al at a mean 2.82 Å", "Voronoi_volume_A3": 15.9}, "guest_to_neighbours_A": {"Al": [2.88, 2.88, 2.88, 2.88, 2.88, 2.88, 2.88, 2.88, 2.88, 2.89, 2.89, 2.89]}, "guest_Voronoi_volume_A3": 17.0, "largest_move_of_the_host_A": 0.06, "guest_Bader_charge_e": -1.57}}], "at_the_boundary": [{"form": "in place of Al, 0.5 Å from the plane", "such_places_per_nm2": 3.35, "r²SCAN": {"site_without_the_guest": {"neighbours": "10 Al at a mean 2.78 Å", "Voronoi_volume_A3": 16.3}, "guest_to_neighbours_A": {"Al": [2.64, 2.72, 2.76, 2.76, 2.77, 2.78, 2.82, 2.92, 3.17, 3.24]}, "guest_Voronoi_volume_A3": 17.6, "largest_move_of_the_host_A": 0.13, "guest_Bader_charge_e": -1.97, "segregation_energy_eV": -0.52}}, {"form": "in place of Al, 1.2 Å from the plane", "such_places_per_nm2": 3.35, "r²SCAN": {"site_without_the_guest": {"neighbours": "10 Al at a mean 2.82 Å", "Voronoi_volume_A3": 17.3}, "guest_off_that_site_A": 0.42, "guest_to_neighbours_A": {"Al": [2.72, 2.75, 2.76, 2.78, 2.84, 2.87, 2.91, 3.18, 3.28]}, "guest_Voronoi_volume_A3": 19.2, "largest_move_of_the_host_A": 0.32, "segregation_energy_eV": -0.51}}, {"form": "in place of Al, 1.0 Å from the plane (the roomiest site)", "such_places_per_nm2": 3.35, "r²SCAN": {"site_without_the_guest": {"neighbours": "12 Al at a mean 2.96 Å", "Voronoi_volume_A3": 18.7}, "guest_to_neighbours_A": {"Al": [2.86, 2.88, 2.89, 2.9, 2.95, 2.95, 2.98, 3.03, 3.15, 3.25, 3.33, 3.37]}, "guest_Voronoi_volume_A3": 20.0, "largest_move_of_the_host_A": 0.12, "guest_Bader_charge_e": -0.93, "segregation_energy_eV": -0.47}}, {"form": "in place of Al, 0.7 Å from the plane", "such_places_per_nm2": 3.35, "r²SCAN": {"site_without_the_guest": {"neighbours": "11 Al at a mean 2.84 Å", "Voronoi_volume_A3": 16.9}, "guest_to_neighbours_A": {"Al": [2.71, 2.73, 2.79, 2.83, 2.85, 2.86, 2.9, 2.95, 3.04, 3.23]}, "guest_Voronoi_volume_A3": 18.4, "largest_move_of_the_host_A": 0.25, "guest_Bader_charge_e": -1.58, "segregation_energy_eV": -0.45}}, {"form": "in place of Al, 0.7 Å from the plane", "such_places_per_nm2": 3.35, "r²SCAN": {"site_without_the_guest": {"neighbours": "12 Al at a mean 2.92 Å", "Voronoi_volume_A3": 17.7}, "guest_to_neighbours_A": {"Al": [2.74, 2.75, 2.76, 2.95, 2.98, 2.99, 3.04, 3.06, 3.07, 3.1, 3.12, 3.31]}, "guest_Voronoi_volume_A3": 18.9, "largest_move_of_the_host_A": 0.19, "guest_Bader_charge_e": -1.26, "segregation_energy_eV": -0.42}}, {"form": "in place of Al, 2.1 Å from the plane", "such_places_per_nm2": 3.35, "r²SCAN": {"site_without_the_guest": {"neighbours": "12 Al at a mean 2.91 Å", "Voronoi_volume_A3": 17.6}, "guest_to_neighbours_A": {"Al": [2.8, 2.81, 2.82, 2.87, 2.97, 2.97, 3.01, 3.01, 3.03, 3.06, 3.18, 3.22]}, "guest_Voronoi_volume_A3": 18.8, "largest_move_of_the_host_A": 0.17, "segregation_energy_eV": -0.3}}, {"form": "in place of Al, 3.4 Å from the plane (the tightest site)", "such_places_per_nm2": 3.35, "r²SCAN": {"site_without_the_guest": {"neighbours": "12 Al at a mean 2.82 Å", "Voronoi_volume_A3": 15.9}, "guest_to_neighbours_A": {"Al": [2.82, 2.84, 2.85, 2.86, 2.86, 2.88, 2.9, 2.91, 2.92, 2.93, 2.96, 2.96]}, "guest_Voronoi_volume_A3": 17.1, "largest_move_of_the_host_A": 0.14, "guest_Bader_charge_e": -1.54, "segregation_energy_eV": 0.01}}], "lowest_form": {"segregation_energy_eV": {"r²SCAN": -0.52, "PBEsol": -0.39, "RPBE": -0.38}, "agreement": "The methods agree on the sign. In r²SCAN, PBEsol and RPBE the boundary binds the guest. They span 0.14 eV, or 27% of the largest."}, "cohesion": {"method": "The cell is parted at the weakest cut that was found for the clean boundary (others may be as weak) by 13 Å of vacuum, with a dipole correction, and relaxed. The change in the work of separation is the guest's energy on the faces less that in its lowest form at the boundary (Rice and Wang's measure), so a positive one strengthens it and a negative one embrittles it. This is ideal brittle parting, with no plasticity, and it matters only as far as the guest gathers there. r²SCAN relaxed 3 of the potential's forms on the faces.", "lab_check": "This sort passed its lab check, of the sign of a guest's effect on cohesion in metals. Most of those measurements are loose, and the size of the change is unchecked.", "with_the_guest_in_its_lowest_form_on_or_just_under_either_face": {"form": "added, 0.7 Å beyond the outermost plane of a face", "r²SCAN": {"guest_to_neighbours_A": {"Al": [2.84, 2.87, 2.87, 2.9, 2.93, 3.0]}, "largest_move_of_the_host_A": 0.13, "guest_Bader_charge_e": -0.76, "change_in_work_function_eV": 0.03, "segregation_energy_eV": -1.11}, "change_in_work_of_separation_eV_per_guest": {"r²SCAN": -0.59, "PBEsol": -0.49, "RPBE": -0.76}, "at_this_coverage": {"r²SCAN": {"J_m2": -0.08, "percent_of_the_clean_work": -5.0}}, "agreement": "The methods agree on the sign. In r²SCAN, PBEsol and RPBE it lowers the work of separation of the boundary. They span 0.27 eV, or 36% of the largest."}, "with_the_guest_left_where_that_cut_finds_it": {"form": "0.7 Å beyond the outermost plane of a face, with one Al site left empty on the other face", "r²SCAN": {"site_without_the_guest": {"neighbours": "6 Al at a mean 2.76 Å"}, "guest_to_neighbours_A": {"Al": [2.85, 2.86, 2.86, 2.9, 2.93, 3.0]}, "largest_move_of_the_host_A": 0.14, "guest_Bader_charge_e": -0.77, "change_in_work_function_eV": 0.03, "segregation_energy_eV": -1.09}, "change_in_work_of_separation_eV_per_guest": {"r²SCAN": -0.57, "PBEsol": -0.47, "RPBE": -0.73}, "at_this_coverage": {"r²SCAN": {"J_m2": -0.08, "percent_of_the_clean_work": -4.9}}, "agreement": "The methods agree on the sign. In r²SCAN, PBEsol and RPBE it lowers the work of this parting, which isn't the easiest. They span 0.26 eV, or 36% of the largest."}}, "structure": {"about": "The lowest form at the boundary, relaxed in r²SCAN, in Å, from the guest outwards. The boundary is normal to z.", "cell": [[9.225, -4.315, 0.0], [9.225, 8.629, 0.0], [0.0, 0.0, 28.639]], "atoms": "Hg 0.00 0.00 0.00; Al -0.64 0.92 -2.39; Al -0.15 0.92 2.56; Al -0.21 2.74 0.22; Al -0.70 -2.04 -1.72; Al 2.20 -1.68 0.19; Al -0.15 -1.96 1.97; Al 2.45 1.30 0.48; Al -2.50 -0.41 1.46; Al -2.89 -0.44 -1.23; Al 1.70 -0.64 -2.68; Al 2.15 -0.64 2.96; Al -2.31 -3.11 0.54; Al -2.46 2.37 1.96; Al -2.97 2.25 -1.71; Al 1.68 2.08 -3.33; Al 4.13 -0.43 -1.22; Al 1.67 -3.34 -2.34; Al 1.82 3.86 -1.19; Al -0.64 3.68 -2.56; Al -0.61 -1.00 -4.38; Al 2.16 2.09 3.51; Al 4.45 -0.39 1.47; Al -0.15 -0.98 4.61; Al -0.16 3.67 2.96; Al 2.15 3.94 1.47; Al 2.17 -3.39 2.50; Al -4.57 1.21 0.53; Al -2.46 0.55 4.09; Al -2.46 -2.22 3.52; Al 3.97 2.26 -1.74; Al 2.20 -4.37 0.00; Al -0.49 -4.73 -1.19; Al -2.96 0.52 -3.89; Al -0.16 -4.69 1.47; Al -2.94 -2.23 -3.34; Al -4.85 -1.68 0.17; Al -0.63 1.81 -4.96; Al 4.49 2.37 1.98; Al -0.65 -3.79 -3.88; Al -0.15 1.81 5.17; Al -0.15 -3.77 4.10; Al 0.01 5.56 0.54; Al 3.99 0.53 -3.90; Al -4.79 -0.64 2.95; Al 4.00 -2.23 -3.33; Al 1.68 0.24 -5.46; Al 1.68 -2.51 -4.95; Al -5.29 -0.63 -2.60; Al 2.15 0.25 5.67; Al 4.47 0.55 4.10; Al 4.47 -2.22 3.53; Al 2.16 -2.51 5.15; Al 4.50 4.23 0.01; Al -2.45 3.34 4.61; Al -2.91 3.32 -4.38; Al -2.46 -4.95 2.95; Al -2.94 -4.93 -2.58; Al -4.74 -3.40 2.50; Al 1.66 4.84 -3.87; Al -5.23 -3.37 -2.34; Al 2.16 4.86 4.09; Al 6.79 -0.07 0.01; Al -2.93 -1.30 -5.99; Al 6.31 0.95 -2.35; Al -2.45 -1.29 6.21; Al 4.01 3.32 -4.38; Al 1.69 3.02 -5.99; Al -0.63 -0.06 -7.06; Al -0.63 4.55 -5.44; Al -0.63 -2.85 -6.53; Al 6.71 2.66 0.17; Al 4.46 3.34 4.61; Al 2.16 3.03 6.21; Al -0.15 4.57 5.67; Al -0.15 -0.06 7.29; Al 6.80 0.92 2.50; Al -2.93 1.47 -6.54; Al -0.15 -2.83 6.75; Al 4.00 -1.30 -6.00; Al -2.46 1.48 6.75; Al -2.46 -4.07 5.67; Al -2.94 -4.08 -5.45; Al -4.77 0.25 5.67; Al -4.76 -2.51 5.15; Al -5.25 0.23 -5.45; Al -7.07 -1.94 1.95; Al -5.25 -2.51 -4.94; Al 4.47 -1.29 6.22; Al 3.99 1.47 -6.54; Al 1.68 -1.60 -7.60; Al -7.59 -2.07 -1.68; Al -0.62 2.72 -7.60; Al 6.30 1.81 -4.94; Al 4.47 1.48 6.75; Al -0.62 -5.61 -5.99; Al 2.16 -1.60 7.82; Al -0.14 2.72 7.82; Al -0.14 -5.61 6.21; Al 1.68 1.18 -8.13; Al 1.68 -4.38 -7.06; Al -7.07 -0.98 4.60; Al 6.78 1.81 5.15; Al 2.15 1.18 8.35; Al -7.54 -1.00 -4.36; Al 2.16 -4.37 7.28; Al 3.99 4.25 -7.06; Al -2.93 -0.36 -8.68; Al -2.94 -3.14 -8.13; Al -2.45 -0.36 8.90; Al -2.47 -3.14 8.36; Al -4.76 -1.59 7.82; Al -5.24 -1.60 -7.60; Al -0.63 -1.92 -9.20; Al 8.61 2.09 -3.31; Al 6.30 -0.06 -7.06; Al 4.47 4.26 7.29; Al 4.00 -0.36 -8.68; Al -0.15 -1.94 9.40; Al 1.69 3.95 -8.67; Al -4.77 1.18 8.36; Al -5.24 1.18 -8.14; Al -0.63 0.87 -9.74; Al -0.63 5.49 -8.13; Al -0.62 -4.68 -8.67; Al -2.93 2.40 -9.20; Al 6.77 -0.06 7.29; Al 9.08 2.09 3.52; Al 4.47 -0.36 8.90; Al 2.17 3.96 8.90; Al -2.45 2.38 9.40; Al -0.16 5.49 8.36; Al -0.16 0.87 9.97; Al -0.14 -4.68 8.90; Al -7.07 -2.83 6.74; Al 6.30 2.72 -7.60; Al 3.99 2.40 -9.20; Al -7.55 -2.84 -6.52; Al 1.68 -0.66 -10.25; Al 1.68 -3.45 -9.74; Al 4.47 2.38 9.40; Al 6.77 2.72 7.82; Al 2.18 -0.65 10.47; Al 2.14 -3.44 9.97; Al -0.62 3.66 -10.25; Al -0.12 3.67 10.47; Al 1.68 2.12 -10.82; Al -2.93 -2.20 -10.82; Al 2.16 2.10 11.02; Al -2.45 -2.22 11.02; Al -4.74 -0.65 10.47; Al -5.24 -0.66 -10.25; Al -4.78 -3.44 9.97; Al -5.24 -3.45 -9.74; Al 6.29 0.87 -9.74; Al 3.99 -2.20 -10.82; Al -2.93 -4.98 -10.25; Al -2.91 0.53 -11.40; Al -2.43 -4.96 10.47; Al -0.64 -1.03 -11.83; Al -7.06 -1.94 9.40; Al -2.44 0.49 11.76; Al -0.61 -3.78 -11.40; Al -0.15 -1.08 11.98; Al -7.55 -1.92 -9.19; Al 6.75 0.87 9.97; Al 4.47 -2.22 11.02; Al 4.01 0.53 -11.40; Al -0.13 -3.82 11.76; Al 1.70 4.85 -11.40; Al -0.63 1.85 -12.39; Al 4.48 0.49 11.76; Al -2.95 3.29 -11.83; Al -2.45 3.24 11.98; Al 1.68 -2.47 -12.39; Al -0.10 1.95 12.63; Al 2.17 4.81 11.76; Al 3.97 3.29 -11.83; Al 1.69 0.29 -12.86; Al 2.20 -2.37 12.63; Al 4.47 3.24 11.98; Al 2.02 0.32 13.13; Al -0.62 4.61 -12.86; Al -5.24 -2.47 -12.40; Al -4.72 -2.37 12.63; Al -2.92 -4.02 -12.86; Al -5.23 0.29 -12.86; Al -0.28 4.63 13.13; Al -7.07 -1.08 11.98; Al -2.59 -4.00 13.13; Al 8.60 2.12 -10.82; Al -4.90 0.32 13.13; Al 6.29 1.85 -12.39; Al -7.56 -1.02 -11.83; Al 1.51 2.99 -13.79; Al -3.10 -1.32 -13.79; Al -0.68 -0.05 -14.32; Al 3.82 -1.32 -13.79; Al 9.08 2.10 11.02; Al -0.56 -2.76 -14.16; Al 6.82 1.95 12.63; Al -2.87 1.55 -14.16; Al 4.05 1.55 -14.16; Al -0.79 -5.64 -13.79; Al 1.63 -4.36 -14.32; Al 3.94 4.26 -14.32; Al 6.24 -0.05 -14.32; Al -7.48 -2.76 -14.16"}, "run_times": ["relaxations with the learned potential PET-MAD, which propose the guest's sites, 3 runs (208 to 256 atoms): 240 to 397 s each on 16 vCPUs (AMD EPYC).", "r²SCAN relaxation, 18 runs (208 to 257 atoms): 53 to 408 s each on 8 vCPUs (AMD EPYC).", "r²SCAN single point, with a search for lower electronic states, in the DFT code, 10 runs (208 to 256 atoms): 18 to 31 s each on one H200.", "PBEsol stresses of the perfect crystal, for its lattice, in the DFT code (1 atoms): 4 s on 16 vCPUs (AMD EPYC).", "PBEsol single point, with a search for lower electronic states, in the DFT code, 6 runs (208 to 256 atoms): 13 to 25 s each on one H200.", "RPBE stresses of the perfect crystal, for its lattice, in the DFT code (1 atoms): 4 s on 16 vCPUs (AMD EPYC).", "RPBE single point, with a search for lower electronic states, in the DFT code, 5 runs (208 to 256 atoms): 17 to 20 s each on one H200.", "r²SCAN single point, with a search for lower electronic states, in the DFT code (208 atoms): 274 s on 16 vCPUs (AMD EPYC).", "r²SCAN single point, with a search for lower electronic states, in the DFT code, 2 runs (208 atoms): 21 to 24 s each on one H100.", "RPBE single point, with a search for lower electronic states, in the DFT code, 2 runs (208 atoms): 14 to 17 s each on one H100.", "PBEsol single point, with a search for lower electronic states, in the DFT code (209 atoms): 23 s on one H100."]}